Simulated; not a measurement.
{"formula": "Cm3Si6N11", "space_group": "P4bm", "property": "magnetic ground state among collinear orders", "method": {"name": "r²SCAN", "program": "dft", "known_error": "On compounds of Ce, Yb and the actinides in our tests, it told rightly whether a magnet has a net moment or is an antiferromagnet in 29 of 41, and gave moments to 30 of 43 that have no magnetic order."}, "notes": ["The moments are spins alone, and a site's is that within a sphere whose radius is about 0.4 of its atom's shortest bond.", "A label such as Cm1 counts that element's sites, in the structure's order.", "The values with spin–orbit coupling rest on a further run, with no atom moved and the spins started along c. All the others leave it out.", "Nearly all the compounds of Cm from which the hull is built are copies of like elements' compounds, so a missing competing phase is likelier than usual.", "The gap in r²SCAN is typically 20 to 30% too narrow, by our tests.", "With spin–orbit coupling a gap in r²SCAN is usually too narrow, so it needn't be nearer the real one than the gap without."], "caution": "Some of these results are doubtful; see the notes after them.", "structure": {"cell": {"a": 10.023, "c": 4.86}, "sites": [["Cm", "2a", 0, 0, 0], ["Cm", "4c", 0.1816, 0.6816, 0.0135], ["Si", "4c", 0.3821, 0.8821, 0.0573], ["Si", "8d", 0.079, 0.2091, 0.5463], ["N", "2b", 0.5, 0, 0.0888], ["N", "4c", 0.3477, 0.8477, 0.7098], ["N", "8d", 0.0773, 0.2276, 0.1933], ["N", "8d", 0.0799, 0.8199, 0.6619]], "relaxed_in": "r²SCAN", "starting_structure": "a guess, made by putting other elements into another crystal's structure, with its cell estimated from like compounds, by learned potentials and a fit to DFT's volumes"}, "values": {"magnetic_order": "ferrimagnetic", "kind_of_order_is_decided_in_this_method": false, "net_moment_μB_per_formula_unit": 7.0, "magnetisation_T": 0.33, "site_moments_μB": {"Cm1": -6.56, "Cm2": 6.46}, "with_spin_orbit": {"sizes_of_spin_moments_μB": {"Cm": {"from": 6.28, "to": 6.39}}, "net_spin_moment_μB_per_formula_unit": 6.83}, "without_it_on_the_same_k_points": {"sizes_of_spin_moments_μB": {"Cm": {"from": 6.46, "to": 6.56}}, "net_spin_moment_μB_per_formula_unit": 7.0}, "list_of_orders": [{"order": "spins opposed in all of the Cm1–Cm2 pairs at 3.67 Å, all of the Cm1–Cm1 pairs at 4.86 Å, none of the Cm2–Cm2 pairs at 5.15 Å and none at 5.20 Å", "energy_meV_per_magnetic_atom": -10.6}, {"order": "the ground state's order (spins opposed in all of the Cm1–Cm2 pairs at 3.67 Å, none of the Cm1–Cm1 pairs at 4.86 Å, none of the Cm2–Cm2 pairs at 5.15 Å and none at 5.20 Å)", "energy_meV_per_magnetic_atom": -9.8}, {"order": "spins opposed in 3/4 of the Cm1–Cm2 pairs at 3.67 Å, all of the Cm1–Cm1 pairs at 4.86 Å, all of the Cm2–Cm2 pairs at 5.15 Å and half at 5.20 Å", "energy_meV_per_magnetic_atom": -7.9}, {"order": "parallel spins", "energy_meV_per_magnetic_atom": 0}]}, "ground_state": {"method": "r²SCAN", "program": "dft", "energy_above_hull_meV_per_atom": 0}, "notes_on_the_results": {"notes": ["By their coarse meshes of k-points, the list's energies can be several meV off.", "The magnetic order is undecided, since the lowest states are too close to rank with confidence. One of them has opposed spins and no net moment, and the values are for another. Spins are opposed in all of the Cm1–Cm2 pairs at 3.67 Å and in none of the Cm1–Cm1 pairs at 4.86 Å. The pairs that N bridges at over 140° are Cm–N–Cm at 5.15 Å (164°) and 5.20 Å (142°), all parallel.", "No state is clearly lower than this one, of those found from 16 collinear starts. The list's distances and energies, per Cm, are from rougher runs with fewer k-points, on the structure relaxed from parallel spins. With the full k-points, and relaxed only where that promised a gain, this state lies 9.8 meV per Cm below parallel spins. Relaxing this order promised next to no gain, so its structure is the one to which the parallel start relaxed. The gap depends on the order: in r²SCAN and on the same k-points, another state, with opposed spins and no net moment, has a gap that is 0.23 eV wider. The list leaves out further states, from −7.4 up.", "The ground state's band edges weren't searched for again with spin–orbit coupling, so its gap with that may be too wide."]}}